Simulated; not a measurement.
{"series": "The cleavage of wurtzite GaN on (1 0 -1 0), with H between sites", "what_changes": "the coverage", "about": "These values are gathered from the members' own records, and the series may have further members that aren't given here. A pair of members is compared in the methods that have both. The methods disagree on it if two put it in opposite orders, each by more than any stated margin, and it's otherwise too close to tell if one is within that margin. Signs are counted likewise. A percentage is null where the mean size is within the margin. Agreement between methods doesn't show that they're right.", "quantities": [{"quantity": "the change in the relaxed work of separation, in eV for each guest", "methods_and_checks": ["The work of separation is the energy to part the crystal at a cut, per unit area, and so is the sum of the two new faces' energies. The rigid one moves the two sides apart with no atom relaxed, and the traction is its slope with the opening. The relaxed work's change for each guest is the guest's energy on the new face less that in the crystal, which is the segregation energy in Rice and Wang's theory of embrittlement. A negative one weakens the crystal. The number of guests is fixed, as in a fast fracture, and every cell is neutral. r²SCAN relaxed a member in VASP 6.6.1 (a patched build), and any other functional is a single point on its structures, strained to its own lattice but for HSE06 and r²SCAN+rVV10. Values of this sort haven't been checked against measurements."], "members": [{"member": "1.51 per nm²", "note": "From either of two starts, a single point for PBEsol's value kept under half the moments of the state that it repeats, so it may be another magnetic state's.", "r2SCAN": -3.58, "PBEsol": -3.22, "r2SCAN+rVV10": -3.62, "HSE06": -3.77}, {"member": "3.02 per nm²", "r2SCAN": -3.51, "PBEsol": -3.2, "r2SCAN+rVV10": -3.55, "HSE06": -3.65}, {"member": "6.04 per nm²", "r2SCAN": -2.76, "PBEsol": -2.55, "r2SCAN+rVV10": -2.8, "HSE06": -2.83}, {"member": "12.09 per nm²", "r2SCAN": -1.18, "PBEsol": -1.08, "r2SCAN+rVV10": -1.23, "HSE06": -1.15}], "agreement": {"margin": 0.03, "all methods": {"on_each_member's_sign": {"agree": 4, "disagree": 0}, "on_each_pair's_order": {"agree": 5, "disagree": 0, "too_close_to_tell": 1}}, "PBEsol against r2SCAN": {"on_each_member's_sign": {"agree": 4, "disagree": 0}, "on_each_pair's_order": {"agree": 5, "disagree": 0, "too_close_to_tell": 1}, "mean_difference": 0.245, "mean_absolute_difference_as_percent_of_the_mean_size": 8.9, "mean_absolute_difference_in_changes_between_members_as_percent_of_their_mean_size": 11.1}, "r2SCAN+rVV10 against r2SCAN": {"on_each_member's_sign": {"agree": 4, "disagree": 0}, "on_each_pair's_order": {"agree": 6, "disagree": 0}, "mean_difference": -0.0425, "mean_absolute_difference_as_percent_of_the_mean_size": 1.5, "mean_absolute_difference_in_changes_between_members_as_percent_of_their_mean_size": 0.4}, "HSE06 against r2SCAN": {"on_each_member's_sign": {"agree": 4, "disagree": 0}, "on_each_pair's_order": {"agree": 6, "disagree": 0}, "mean_difference": -0.0925, "mean_absolute_difference_as_percent_of_the_mean_size": 3.9, "mean_absolute_difference_in_changes_between_members_as_percent_of_their_mean_size": 9.2}}}, {"quantity": "the change in the peak of the rigid traction, in per cent", "methods_and_checks": ["The work of separation is the energy to part the crystal at a cut, per unit area, and so is the sum of the two new faces' energies. The rigid one moves the two sides apart with no atom relaxed, and the traction is its slope with the opening. The relaxed work's change for each guest is the guest's energy on the new face less that in the crystal, which is the segregation energy in Rice and Wang's theory of embrittlement. A negative one weakens the crystal. The number of guests is fixed, as in a fast fracture, and every cell is neutral. r²SCAN relaxed a member in VASP 6.6.1 (a patched build), and any other functional is a single point on its structures, strained to its own lattice but for HSE06 and r²SCAN+rVV10. Values of this sort haven't been checked against measurements."], "members": [{"member": "1.51 per nm²", "note": "From either of two starts, a single point for PBEsol's value kept under half the moments of the state that it repeats, so it may be another magnetic state's.", "r2SCAN": -13.5, "PBEsol": -13.8, "r2SCAN+rVV10": -13.1}, {"member": "3.02 per nm²", "r2SCAN": -25.9, "PBEsol": -27.1, "r2SCAN+rVV10": -25.3}, {"member": "6.04 per nm²", "r2SCAN": -51.5, "PBEsol": -54.9, "r2SCAN+rVV10": -50.3}, {"member": "12.09 per nm²", "r2SCAN": -60.7, "PBEsol": -61.4, "r2SCAN+rVV10": -59.9}], "agreement": {"margin": 1.0, "all methods": {"on_each_member's_sign": {"agree": 4, "disagree": 0}, "on_each_pair's_order": {"agree": 6, "disagree": 0}}, "PBEsol against r2SCAN": {"on_each_member's_sign": {"agree": 4, "disagree": 0}, "on_each_pair's_order": {"agree": 6, "disagree": 0}, "mean_difference": -1.4, "mean_absolute_difference_as_percent_of_the_mean_size": 3.7, "mean_absolute_difference_in_changes_between_members_as_percent_of_their_mean_size": 5.9}, "r2SCAN+rVV10 against r2SCAN": {"on_each_member's_sign": {"agree": 4, "disagree": 0}, "on_each_pair's_order": {"agree": 6, "disagree": 0}, "mean_difference": 0.75, "mean_absolute_difference_as_percent_of_the_mean_size": 2.0, "mean_absolute_difference_in_changes_between_members_as_percent_of_their_mean_size": 1.6}}}]}